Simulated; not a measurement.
{"material": "I-42d CuAlS₂(110) on F-43m InAs(110)", "family": "junctions of semiconductors and insulators", "design": {"substrate": "InAs", "film": "CuAlS2", "fit": 1}, "method": "One abrupt interface between two stoichiometric slabs in vacuum, at 0 K, with the film strained to the substrate. Indices are on the axes of each space group's standard setting. Each crystal was relaxed beforehand in r²SCAN+rVV10 in VASP. The learned potential PET-MAD ranked its faces and endings, and with D3 chose the arrangement, and but for magnetic metals and some other magnets set the film's thinning and inner displacements and each slab's far face, which DFT holds as they are. r²SCAN+rVV10 in our DFT code (PAW, 480 eV, dipole correction) relaxed up to 6 Å on each side of the interface, and the same atoms of each slab alone, for up to three pairs of endings. The values are those of the pair with the highest work of separation less the cost of its two cuts, which is the potential's less what the bare slabs gain in DFT. Band edges are those of the unstrained bulk crystals in HSE06, plus any spin–orbit shift from r²SCAN in VASP, lined up by the atoms' potentials in each slab's middle, and followed to the interface along any field there.", "check_against_measurements": {"summary": "The valence offsets were compared with published measurements on 103 pairs, whatever face was measured, and the conduction offsets on 40, many of them derived from measured gaps. They were 0.91 and 0.93 eV off (root mean square). Half of the valence offsets were within 0.38 eV, but 19 missed by over 1 eV, and the worst by 3.9 eV. Sorted afterwards, those with a face that is said to be made neutral by a partly filled plane, or with a warning of a field, did no better than predicting no change, and those with a gap of over 6 eV were about 1.2 eV off. The work and the dipole are unchecked. About a fifth of the library was added after this comparison: most of its magnets, ordered alloys and semimetals, every crystal of over 24 atoms, and those with Pr, Nd or a noble gas.", "properties": {"valence offset": {"bar": "missed, with a mean error in a change of 0.92 eV, against a bar of 0.35 and 1.76 for predicting no change", "least_change_taken_as_resolved": "0.95 eV"}, "conduction offset": {"bar": "missed, with a mean error in a change of 0.70 eV, against a bar of 0.35 and 1.42 for predicting no change", "least_change_taken_as_resolved": "0.95 eV"}}}, "known_limit": "Our DFT code often warns that a k-mesh, which is shifted off Γ, lacks the crystal's symmetry. For 107 bulk crystals with that warning, the HSE06 gaps were within 0.1 eV of VASP's. Its effect on the slabs is untested.", "warnings": ["Nothing tests how far the two crystals would react in time, or whether this interface could be grown. Other faces, endings or oxygen contents can give very different values."], "caution": "Some of these results are doubtful; see the notes after them.", "substrate": {"formula": "InAs", "space_group": "F-43m", "lattice_lengths_A": [6.088, 6.088, 6.088], "face": "(110)", "cells_in_the_ending": 1, "outer_planes_before_relaxing": "InAs, InAs at 2.2 Å", "on_the_relaxed_bare_face": "each element's outermost atom lies at a depth of 0.0 Å for As and 0.7 Å for In", "hse06_gap_eV": 0.29, "r2scan_rvv10_gap_without_spin_orbit_coupling_eV": 0.12, "spin_orbit_coupling_included": true, "bare_ionisation_energy_eV": 5.13, "bare_electron_affinity_eV": 4.84}, "film": {"formula": "CuAlS2", "space_group": "I-42d", "lattice_lengths_A": [5.277, 5.277, 10.446], "face": "(110)", "cells_in_the_ending": 1, "outer_planes_before_relaxing": "CuAlS₂, CuAlS₂ at 1.9 Å", "on_the_relaxed_bare_face": "each element's outermost atom lies at a depth of 0.0 Å for S, 0.9 Å for Cu and 0.9 Å for Al", "note": "The lattice lengths are the unstrained crystal's, and the bare levels the strained film's.", "hse06_gap_eV": 3.14, "r2scan_rvv10_gap_without_spin_orbit_coupling_eV": 2.24, "spin_orbit_coupling_included": true, "bare_ionisation_energy_eV": 6.43, "bare_electron_affinity_eV": 3.29}, "fit": "2 cells of CuAlS₂(110) on 3 of InAs(110), with [1-10] along [1-1-2], in 78.6 Å² and 146 atoms; the film is strained by +0.9% and −0.1% in the plane and −0.4% along its normal", "values": {"valence_offset_eV": -0.6, "conduction_offset_eV": 2.25, "work_of_separation_J_per_m2": 0.55, "shortest_distance_across_A": 2.53, "interface_dipole_eV": 0.7, "alignment": "straddling (type I), with the lower conduction edge in InAs and the higher valence edge in InAs"}, "standard_errors": {"valence_offset_eV": 0.2, "conduction_offset_eV": 0.2, "interface_dipole_eV": 0.2}, "definitions": {"valence_offset_eV": "The film's valence edge less the substrate's.", "conduction_offset_eV": "The film's conduction edge less the substrate's.", "work_of_separation_J_per_m2": "The energy to part the interface into two relaxed slabs, with the film still strained.", "shortest_distance_across_A": "The shortest distance between an atom of the substrate and one of the film.", "interface_dipole_eV": "How far joining raises the film's levels against the substrate's, from where a common vacuum level puts them.", "standard_errors": "Rough allowances for tied endings, a field in a slab, charge in r²SCAN's bands or a semimetal's gap on the k-mesh. They aren't statistical, and leave out the method's own error."}, "search": ["the learned potential PET-MAD, with D3's dispersion, relaxed 32 placings, and has a work of separation of 0.52 J/m² for this one", "InAs ends, before relaxing and in one cell of its face, in InAs, InAs at 2.2 Å", "CuAlS₂ ends, before relaxing and in one cell of its face, in CuAlS₂, CuAlS₂ at 1.9 Å"], "other_endings": [], "bonding": "shortest distance across 2.53 Å (Al–As, the film's atom first); contacts within 1.17 times their covalent radii and 0.7 Å of both atoms' shortest: Al–As 2.5 per nm² at 2.53–2.54 Å, S–In 2.5 per nm² at 2.68–2.71 Å, Cu–In 1.3 per nm² at 2.85 Å", "structure": {"cell_A": [[4.305, 6.088, 0.0], [-8.609, 6.088, 0.0], [0.0, 0.0, 56.0]], "symbols": "In As In As In As In As In As In As In As In As In As In As In As In As In As In As In As In As In As In As In As In As In As In As In As In As In As In As In As In As In As In As In As In As In As S Cu Al S S Cu Al S S Cu Al S S Cu Al S S Cu Al S S Cu Al S S Cu Al S S Cu Al S S Cu Al S S Cu Al S S Cu Al S S Cu Al S S Cu Al S S Cu Al S S Cu Al S S Cu Al S S Cu Al S S Cu Al S S Cu Al S S Cu Al S", "substrate_atoms": 66, "positions_from_the_learned_potential_A": [[-4.3, 6.52, 8.14], [-2.15, 7.81, 7.41], [-2.14, 9.12, 9.72], [-4.3, 10.64, 9.84], [-4.3, 6.11, 11.99], [-2.15, 7.64, 11.93], [-2.15, 9.13, 14.11], [-4.3, 10.65, 14.11], [-4.3, 6.09, 16.26], [-2.15, 7.61, 16.26], [-2.15, 9.13, 18.41], [-4.3, 4.57, 18.41], [-4.3, 6.09, 20.57], [-2.15, 7.61, 20.57], [-2.15, 9.13, 22.72], [-4.3, 10.65, 22.72], [-4.31, 6.11, 24.86], [-2.16, 7.65, 24.91], [-2.05, 9.1, 27.14], [-4.26, 10.59, 27.06], [-4.37, 6.27, 29.25], [-1.89, 7.45, 29.24], [0.0, 0.43, 8.14], [-6.45, 7.81, 7.41], [-6.45, 9.12, 9.72], [0.01, 4.55, 9.84], [0.0, 0.02, 11.99], [-6.45, 7.64, 11.93], [-6.46, 9.13, 14.11], [0.0, 4.57, 14.11], [-4.3, 12.18, 16.26], [-6.46, 7.61, 16.26], [2.15, 3.04, 18.41], [-4.3, 10.65, 18.41], [0.0, 0.0, 20.57], [-6.46, 7.61, 20.57], [2.15, 3.04, 22.72], [0.0, 4.57, 22.72], [-4.28, 12.15, 24.87], [-6.46, 7.62, 24.9], [2.14, 3.07, 27.05], [-0.06, 4.44, 26.86], [-0.16, 0.43, 28.67], [-6.58, 7.79, 29.35], [0.0, 6.52, 8.14], [-2.15, 1.72, 7.41], [-2.14, 3.03, 9.72], [-4.3, 4.55, 9.84], [0.0, 6.11, 11.99], [-2.15, 1.55, 11.93], [-2.15, 3.04, 14.11], [-4.3, 4.57, 14.11], [-0.0, 6.09, 16.26], [2.15, 7.61, 16.26], [-2.15, 3.04, 18.41], [-0.0, 4.57, 18.41], [0.0, 6.09, 20.57], [2.15, 7.61, 20.57], [-2.15, 3.04, 22.72], [-4.3, 4.57, 22.72], [-0.02, 6.11, 24.83], [2.15, 7.56, 24.8], [-2.3, 3.04, 26.88], [-4.34, 4.69, 27.1], [0.24, 5.98, 28.89], [-2.32, 1.76, 29.1], [-2.27, 5.05, 48.59], [-6.94, 5.97, 47.69], [-4.74, 9.23, 47.66], [-6.6, 8.15, 48.22], [-1.2, 1.9, 46.43], [-3.17, 5.56, 46.58], [0.9, 2.74, 46.4], [1.0, 5.01, 46.34], [-6.62, 8.08, 44.55], [-4.45, 8.84, 44.6], [-6.57, 5.82, 44.55], [-2.25, 5.05, 44.52], [0.95, 5.07, 42.71], [0.94, 2.77, 42.68], [-3.37, 5.81, 42.68], [-1.23, 1.98, 42.66], [-2.3, 5.03, 40.85], [-6.6, 5.81, 40.82], [-4.44, 8.85, 40.83], [-6.58, 8.11, 40.8], [-1.2, 2.02, 38.99], [-3.37, 5.81, 38.97], [0.94, 2.77, 38.97], [0.93, 5.03, 38.94], [-6.61, 8.07, 37.13], [-4.45, 8.85, 37.11], [-6.6, 5.81, 37.11], [-2.27, 5.07, 37.09], [0.95, 5.08, 35.24], [0.88, 2.77, 35.28], [-3.34, 5.81, 35.24], [-1.28, 2.01, 35.27], [-2.23, 5.04, 33.42], [-6.39, 5.78, 33.23], [-4.51, 8.89, 33.64], [-6.59, 8.09, 33.45], [-0.99, 1.96, 31.79], [2.78, 5.89, 32.05], [1.1, 2.72, 31.48], [0.95, 4.95, 31.27], [-4.42, 11.13, 48.59], [-0.49, 5.97, 47.69], [-2.59, 3.14, 47.66], [-0.15, 8.15, 48.22], [-3.35, 7.99, 46.43], [3.29, 5.56, 46.58], [-1.26, 8.83, 46.4], [-5.45, 5.01, 46.34], [-0.16, 8.08, 44.55], [-2.3, 2.75, 44.6], [-0.11, 5.82, 44.55], [-4.4, 11.14, 44.52], [-5.5, 5.07, 42.71], [-1.21, 8.85, 42.68], [3.09, 5.81, 42.68], [-3.38, 8.07, 42.66], [-4.46, 11.11, 40.85], [-0.14, 5.81, 40.82], [-2.29, 2.77, 40.83], [-0.12, 8.11, 40.8], [-3.35, 8.11, 38.99], [3.09, 5.81, 38.97], [-1.21, 8.85, 38.97], [-5.53, 5.03, 38.94], [-0.15, 8.07, 37.13], [-2.29, 2.76, 37.11], [-0.14, 5.81, 37.11], [-4.43, 11.15, 37.09], [-5.48, 5.04, 35.25], [-1.11, 8.81, 35.14], [3.08, 5.85, 35.27], [-3.29, 8.06, 35.34], [-4.36, 11.14, 33.51], [0.01, 5.78, 33.22], [-2.3, 2.77, 33.37], [-0.14, 8.08, 33.17], [-3.63, 8.14, 31.79], [-3.85, 5.89, 32.12], [-1.49, 8.71, 31.36], [-5.62, 4.88, 31.24]], "relaxed_positions_A": [[-4.3, 6.52, 8.14], [-2.15, 7.81, 7.41], [-2.14, 9.12, 9.72], [-4.3, 10.64, 9.84], [-4.3, 6.11, 11.99], [-2.15, 7.64, 11.93], [-2.15, 9.13, 14.11], [-4.3, 10.65, 14.11], [-4.3, 6.09, 16.26], [-2.15, 7.61, 16.26], [-2.15, 9.13, 18.41], [-4.3, 4.57, 18.41], [-4.3, 6.09, 20.57], [-2.15, 7.61, 20.57], [-2.15, 9.13, 22.72], [-4.3, 10.65, 22.72], [-4.31, 6.11, 24.88], [-2.15, 7.65, 24.91], [-2.04, 9.1, 27.15], [-4.27, 10.59, 27.07], [-4.36, 6.28, 29.29], [-1.89, 7.46, 29.23], [0.0, 0.43, 8.14], [-6.45, 7.81, 7.41], [-6.45, 9.12, 9.72], [0.01, 4.55, 9.84], [0.0, 0.02, 11.99], [-6.45, 7.64, 11.93], [-6.46, 9.13, 14.11], [0.0, 4.57, 14.11], [-4.3, 12.18, 16.26], [-6.46, 7.61, 16.26], [2.15, 3.04, 18.41], [-4.3, 10.65, 18.41], [0.0, 0.0, 20.57], [-6.46, 7.61, 20.57], [2.15, 3.04, 22.72], [0.0, 4.57, 22.72], [-4.28, 12.14, 24.89], [-6.45, 7.62, 24.9], [2.14, 3.05, 27.06], [-0.07, 4.42, 26.85], [-0.17, 0.43, 28.73], [-6.58, 7.8, 29.37], [0.0, 6.52, 8.14], [-2.15, 1.72, 7.41], [-2.14, 3.03, 9.72], [-4.3, 4.55, 9.84], [0.0, 6.11, 11.99], [-2.15, 1.55, 11.93], [-2.15, 3.04, 14.11], [-4.3, 4.57, 14.11], [0.0, 6.09, 16.26], [2.15, 7.61, 16.26], [-2.15, 3.04, 18.41], [0.0, 4.57, 18.41], [0.0, 6.09, 20.57], [2.15, 7.61, 20.57], [-2.15, 3.04, 22.72], [-4.3, 4.57, 22.72], [-0.02, 6.1, 24.84], [2.16, 7.55, 24.78], [-2.31, 3.01, 26.88], [-4.33, 4.7, 27.1], [0.24, 5.98, 28.88], [-2.33, 1.78, 29.12], [-2.26, 5.05, 48.61], [-6.93, 5.97, 47.71], [-4.73, 9.23, 47.68], [-6.59, 8.15, 48.23], [-1.19, 1.9, 46.44], [-3.16, 5.57, 46.6], [0.91, 2.74, 46.42], [1.01, 5.01, 46.36], [-6.61, 8.08, 44.56], [-4.44, 8.84, 44.61], [-6.56, 5.82, 44.57], [-2.24, 5.06, 44.53], [0.96, 5.07, 42.72], [0.95, 2.77, 42.7], [-3.36, 5.81, 42.7], [-1.22, 1.98, 42.68], [-2.29, 5.03, 40.87], [-6.59, 5.81, 40.84], [-4.43, 8.86, 40.84], [-6.57, 8.11, 40.82], [-1.19, 2.03, 39.01], [-3.36, 5.81, 38.98], [0.95, 2.77, 38.98], [0.94, 5.03, 38.96], [-6.6, 8.07, 37.15], [-4.44, 8.85, 37.12], [-6.59, 5.81, 37.13], [-2.26, 5.07, 37.1], [0.95, 5.09, 35.25], [0.89, 2.78, 35.29], [-3.33, 5.81, 35.26], [-1.27, 2.02, 35.28], [-2.26, 5.05, 33.4], [-6.4, 5.79, 33.23], [-4.49, 8.9, 33.65], [-6.58, 8.1, 33.45], [-0.97, 1.96, 31.8], [2.78, 5.88, 32.04], [1.11, 2.74, 31.51], [0.94, 4.96, 31.26], [-4.41, 11.14, 48.61], [-0.48, 5.97, 47.71], [-2.58, 3.14, 47.68], [-0.14, 8.15, 48.23], [-3.34, 7.99, 46.44], [3.3, 5.57, 46.6], [-1.25, 8.83, 46.42], [-5.44, 5.01, 46.36], [-0.15, 8.08, 44.56], [-2.29, 2.75, 44.61], [-0.1, 5.82, 44.57], [-4.39, 11.14, 44.53], [-5.49, 5.07, 42.72], [-1.2, 8.86, 42.7], [3.1, 5.81, 42.7], [-3.37, 8.07, 42.68], [-4.45, 11.12, 40.87], [-0.13, 5.81, 40.84], [-2.28, 2.77, 40.84], [-0.11, 8.11, 40.82], [-3.34, 8.11, 39.01], [3.1, 5.81, 38.98], [-1.2, 8.86, 38.98], [-5.52, 5.03, 38.96], [-0.14, 8.07, 37.15], [-2.28, 2.77, 37.12], [-0.13, 5.81, 37.13], [-4.42, 11.16, 37.1], [-5.47, 5.06, 35.26], [-1.11, 8.83, 35.15], [3.09, 5.86, 35.29], [-3.29, 8.06, 35.34], [-4.35, 11.15, 33.52], [0.0, 5.77, 33.22], [-2.29, 2.77, 33.39], [-0.13, 8.08, 33.18], [-3.62, 8.16, 31.78], [-3.89, 5.91, 32.08], [-1.47, 8.71, 31.38], [-5.65, 4.88, 31.23]], "largest_force_eV_per_A": 0.035}, "notes_on_the_results": {"warnings": ["r²SCAN all but closes InAs's gap, so its edges are less sure.", "In r²SCAN's narrower gaps the two crystals' bands overlap, so charge that passes between them may make the offsets too small."]}, "run_times": ["structure search with the learned potential PET-MAD and D3 (146 atoms): 231 s on 16 vCPUs (AMD EPYC).", "r²SCAN+rVV10 potentials and edges of a bulk crystal in our DFT code, 2 runs (2 to 8 atoms): 4 to 6 s each on 16 vCPUs (AMD EPYC).", "HSE06 band edges of a bulk crystal in our DFT code, 2 runs (2 to 8 atoms): 6 to 15 s each on 16 vCPUs (AMD EPYC).", "r²SCAN+rVV10 relaxation of a slab in our DFT code, 3 runs (66 to 146 atoms): 38 to 376 s each on 16 vCPUs (AMD EPYC, Intel Xeon).", "r²SCAN+rVV10 single point of a slab in our DFT code, 3 runs (66 to 146 atoms): 31 to 204 s each on 16 vCPUs (AMD EPYC, Intel Xeon)."]}